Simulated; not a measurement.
{"series": "Tensile strength of grain boundaries of Cu (fcc) with Si", "what_changes": "the boundary, and with it the coverage", "about": "These values are gathered from the members' own records, and the series may have further members that aren't given here. A pair of members is compared in the methods that have both. The methods disagree on it if two put it in opposite orders, each by more than any stated margin, and it's otherwise too close to tell if one is within that margin. Signs are counted likewise. A percentage is null where the mean size is within the margin. Agreement between methods doesn't show that they're right.", "quantities": [{"quantity": "the ideal tensile strength, in GPa", "methods_and_checks": ["Plane-wave PAW DFT in VASP 6.6.1 (our patched build, which its runs name), at 0 K, without vibrations or spin–orbit coupling. A periodic bicrystal is stretched along its boundaries' normal, with its width held at the bulk's and no shear strain, and its atoms are relaxed at each step. The strength is the highest normal stress on that path. r²SCAN, PBEsol and RPBE each have a path of their own, on their own lattice and with their own random shaking. The cell is too small for a crack or a dislocation to start locally, so this is an ideal strength, far above a real one. In our tests, other shaking and a finer k-mesh changed 15 strengths of six boundaries by a median 2%, but one by over 10% (Cu with Bi), and moved Cu's stresses before the peak by up to 9% of its strength, and Al's by about 5%. Merely rerunning an Ir boundary that rearranges changed its strength by up to 12%. Doubling the cell's narrow side lowered the strength of Mo's Σ5 (310) by 11%, and made the Σ3 (111) of Mo and W give way sooner too, but didn't change that of NiAl's Σ5 (310). A second code, our DFT code, with the unstretched cell's height and shear relaxed, gave seven r²SCAN strengths from 5% lower to 0.5% higher. This sort passed its lab check, of the sign of a guest's effect in metals, but with no margin. By the median of two or three boundaries, r²SCAN had the right sign for 36 of 37 pairs of guest and metal that mechanical tests find embrittled, and for 4 of 6 that they find strengthened. Three of those six changes are within 2% of zero, and it wrongly has Th weaken Ir by about 30%. Two more pairs had too few values. Most of the measurements are loose, and the strengths' sizes are unchecked."], "members": [{"member": "Σ5 (210)[001] symmetric tilt boundary, at 7.0 atoms per nm²", "note": "In RPBE, the boundary with Si gave way in part before its highest stress, so that is a rearranged structure's, and may depend much on the steps and the shaking.", "r²SCAN": 17.4, "PBEsol": 19.1, "RPBE": 13.6}, {"member": "Σ5 (310)[001] symmetric tilt boundary, at 4.9 atoms per nm²", "r²SCAN": 15.0, "PBEsol": 18.4, "RPBE": 13.1}], "agreement": {"margin": 1.0, "all methods": {"on_each_member's_sign": {"agree": 2, "disagree": 0}, "on_each_pair's_order": {"agree": 0, "disagree": 0, "too_close_to_tell": 1}}, "PBEsol against r²SCAN": {"on_each_member's_sign": {"agree": 2, "disagree": 0}, "on_each_pair's_order": {"agree": 0, "disagree": 0, "too_close_to_tell": 1}, "mean_difference": 2.55, "mean_absolute_difference_as_percent_of_the_mean_size": 15.7, "mean_absolute_difference_in_changes_between_members_as_percent_of_their_mean_size": 70.8}, "RPBE against r²SCAN": {"on_each_member's_sign": {"agree": 2, "disagree": 0}, "on_each_pair's_order": {"agree": 0, "disagree": 0, "too_close_to_tell": 1}, "mean_difference": -2.85, "mean_absolute_difference_as_percent_of_the_mean_size": 17.6, "mean_absolute_difference_in_changes_between_members_as_percent_of_their_mean_size": 79.2}}}, {"quantity": "its change from that of the clean boundary, in per cent", "methods_and_checks": ["Plane-wave PAW DFT in VASP 6.6.1 (our patched build, which its runs name), at 0 K, without vibrations or spin–orbit coupling. A periodic bicrystal is stretched along its boundaries' normal, with its width held at the bulk's and no shear strain, and its atoms are relaxed at each step. The strength is the highest normal stress on that path. r²SCAN, PBEsol and RPBE each have a path of their own, on their own lattice and with their own random shaking. The cell is too small for a crack or a dislocation to start locally, so this is an ideal strength, far above a real one. In our tests, other shaking and a finer k-mesh changed 15 strengths of six boundaries by a median 2%, but one by over 10% (Cu with Bi), and moved Cu's stresses before the peak by up to 9% of its strength, and Al's by about 5%. Merely rerunning an Ir boundary that rearranges changed its strength by up to 12%. Doubling the cell's narrow side lowered the strength of Mo's Σ5 (310) by 11%, and made the Σ3 (111) of Mo and W give way sooner too, but didn't change that of NiAl's Σ5 (310). A second code, our DFT code, with the unstretched cell's height and shear relaxed, gave seven r²SCAN strengths from 5% lower to 0.5% higher. This sort passed its lab check, of the sign of a guest's effect in metals, but with no margin. By the median of two or three boundaries, r²SCAN had the right sign for 36 of 37 pairs of guest and metal that mechanical tests find embrittled, and for 4 of 6 that they find strengthened. Three of those six changes are within 2% of zero, and it wrongly has Th weaken Ir by about 30%. Two more pairs had too few values. Most of the measurements are loose, and the strengths' sizes are unchecked."], "members": [{"member": "Σ5 (210)[001] symmetric tilt boundary, at 7.0 atoms per nm²", "note": "In RPBE, the boundary with Si gave way in part before its highest stress, so that is a rearranged structure's, and may depend much on the steps and the shaking.", "r²SCAN": -9.4, "PBEsol": -10.6, "RPBE": -8.1}, {"member": "Σ5 (310)[001] symmetric tilt boundary, at 4.9 atoms per nm²", "r²SCAN": -14.2, "PBEsol": -0.9, "RPBE": 2.7}], "agreement": {"margin": 10.0, "all methods": {"on_each_member's_sign": {"agree": 0, "disagree": 0, "too_close_to_tell": 2}, "on_each_pair's_order": {"agree": 0, "disagree": 0, "too_close_to_tell": 1}}, "PBEsol against r²SCAN": {"on_each_member's_sign": {"agree": 0, "disagree": 0, "too_close_to_tell": 2}, "on_each_pair's_order": {"agree": 0, "disagree": 0, "too_close_to_tell": 1}, "mean_difference": 6.05, "mean_absolute_difference_as_percent_of_the_mean_size": 61.4, "mean_absolute_difference_in_changes_between_members_as_percent_of_their_mean_size": null}, "RPBE against r²SCAN": {"on_each_member's_sign": {"agree": 0, "disagree": 0, "too_close_to_tell": 2}, "on_each_pair's_order": {"agree": 0, "disagree": 0, "too_close_to_tell": 1}, "mean_difference": 9.1, "mean_absolute_difference_as_percent_of_the_mean_size": 77.1, "mean_absolute_difference_in_changes_between_members_as_percent_of_their_mean_size": null}}}]}